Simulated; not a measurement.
{"material": "F-43m CdSe(110) on Ama2 Sr₂SnS₄(100)", "family": "junctions of semiconductors and insulators", "design": {"substrate": "Sr2SnS4", "film": "CdSe F-43m", "fit": 1}, "method": "One abrupt interface between two stoichiometric slabs in vacuum, at 0 K, with the film strained to the substrate. Each crystal was relaxed beforehand in r²SCAN+rVV10 in VASP. The learned potential PET-MAD ranked its faces and endings, and with D3 chose the arrangement, and but for a ferromagnet set the film's thinning and inner displacements and each slab's far face, which DFT holds as they are. r²SCAN+rVV10 in our DFT code (PAW, 480 eV, dipole correction) relaxed up to 6 Å on each side of the interface, and the same atoms of each slab alone, for up to three pairs of endings. The values are those of the pair with the highest work of separation less what its two cuts cost in the potential. Band edges are those of the unstrained bulk crystals in HSE06, plus any spin–orbit shift from r²SCAN in VASP, lined up by the atoms' potentials in each slab's middle, and followed to the interface along any field there.", "check_against_measurements": {"summary": "The valence offsets were compared with published measurements on 103 pairs, whatever face was measured, and the conduction offsets on 40, many of them derived from measured gaps. They were 0.91 and 0.93 eV off (root mean square). Half of the valence offsets were within 0.38 eV, but 19 missed by over 1 eV, and the worst by 3.9 eV. Sorted afterwards, those with a face that is said to be made neutral by a partly filled plane, or with a warning of a field, did no better than predicting no change, and those with a gap of over 6 eV were about 1.2 eV off. The work and the dipole are unchecked. About a fifth of the library was added after this comparison: most of its magnets, ordered alloys and semimetals, every crystal of over 24 atoms, and those with Pr, Nd or a noble gas.", "properties": {"valence offset": {"bar": "missed, with a mean error in a change of 0.92 eV, against a bar of 0.35 and 1.76 for predicting no change", "least_change_taken_as_resolved": "0.95 eV"}, "conduction offset": {"bar": "missed, with a mean error in a change of 0.70 eV, against a bar of 0.35 and 1.42 for predicting no change", "least_change_taken_as_resolved": "0.95 eV"}}}, "known_limit": "Our DFT code often warns that a k-mesh, which is shifted off Γ, lacks the crystal's symmetry. For 107 bulk crystals with that warning, the HSE06 gaps were within 0.1 eV of VASP's. Its effect on the slabs is untested.", "warnings": ["Sr₂SnS₄'s bare levels, and so the dipole, are those of its partly filled plane, and may be far from a real surface's.", "Nothing tests whether the two crystals would react, or whether this interface could be grown. Other faces, endings or oxygen contents can give very different values."], "substrate": {"formula": "Sr2SnS4", "space_group": "Ama2", "lattice_lengths_A": [9.994, 10.327, 7.275], "face": "(100)", "cells_in_the_ending": 2, "outer_planes_before_relaxing": "Sr, S₂ at 0.5 Å, Sr₂Sn₂S₄ at 2.5 Å", "hse06_gap_eV": 3.59, "spin_orbit_coupling_included": true, "bare_ionisation_energy_eV": 5.59, "bare_electron_affinity_eV": 2.01}, "film": {"formula": "CdSe", "space_group": "F-43m", "lattice_lengths_A": [6.111, 6.111, 6.111], "face": "(110)", "cells_in_the_ending": 1, "outer_planes_before_relaxing": "CdSe, CdSe at 2.2 Å", "hse06_gap_eV": 1.39, "spin_orbit_coupling_included": true, "bare_ionisation_energy_eV": 6.14, "bare_electron_affinity_eV": 4.75}, "fit": "3 cells of CdSe(110) on 2 of Sr₂SnS₄(100), with [1-1-2] along [001], in 75.1 Å² and 122 atoms; the film is strained by −2.4% and −2.8% in the plane and +2.8% along its normal", "values": {"valence_offset_eV": 0.88, "conduction_offset_eV": -1.32, "work_of_separation_J_per_m2": 0.7, "shortest_distance_across_A": 2.61, "interface_dipole_eV": 1.42, "alignment": "straddling (type I), with the lower conduction edge in CdSe and the higher valence edge in CdSe"}, "standard_errors": {}, "definitions": {"valence_offset_eV": "The film's valence edge less the substrate's.", "conduction_offset_eV": "The film's conduction edge less the substrate's.", "work_of_separation_J_per_m2": "The energy to part the interface into two relaxed slabs, with the film still strained.", "shortest_distance_across_A": "The shortest distance between an atom of the substrate and one of the film.", "interface_dipole_eV": "How far joining raises the film's levels against the substrate's, from where a common vacuum level puts them."}, "search": ["the learned potential PET-MAD, with D3's dispersion, relaxed 32 placings, and has a work of separation of 0.72 J/m² for this one", "Sr₂SnS₄(100) is made neutral by a partly filled outer plane, and ends, before relaxing and in 2 cells of its face, in Sr, S₂ at 0.5 Å, Sr₂Sn₂S₄ at 2.5 Å", "CdSe ends, before relaxing and in one cell of its face, in CdSe, CdSe at 2.2 Å"], "other_endings": [], "bonding": "shortest distance across 2.61 Å (Cd–S, the film's atom first); contacts within 1.17 times their covalent radii and 0.7 Å of both atoms' shortest: Cd–S 4.0 per nm² at 2.61–2.70 Å, Se–Sr 4.0 per nm² at 2.95–3.35 Å", "structure": {"cell_A": [[4.19, 5.947, 0.0], [-8.442, 5.947, 0.0], [0.0, 0.0, 56.0]], "symbols": "Sr S S Sr Sn S S Sr Sn S S S S Sr Sr S S Sr Sn S S Sr Sn S S S S Sr Sr S S Sr Sn S S Sr Sn S S S S Sr Sr S S Sr Sn S S Sr Sn S S S S Sr Cd Se Cd Se Cd Se Cd Se Cd Se Cd Se Cd Se Cd Se Cd Se Cd Se Cd Se Cd Se Cd Se Cd Se Cd Se Cd Se Cd Se Cd Se Cd Se Cd Se Cd Se Cd Se Cd Se Cd Se Cd Se Cd Se Cd Se Cd Se Cd Se Cd Se Cd Se Cd Se Cd Se", "substrate_atoms": 56, "positions_from_the_learned_potential_A": [[-4.18, 11.74, 6.56], [-5.47, 6.17, 6.85], [1.4, 6.45, 6.74], [0.52, 4.48, 8.81], [-4.41, 7.52, 8.53], [0.22, 1.63, 8.68], [-4.81, 9.91, 8.66], [-5.49, 4.1, 9.06], [-2.21, 1.81, 8.65], [-2.03, 7.35, 8.39], [-2.57, 4.15, 8.63], [-5.09, 6.59, 10.67], [1.19, 6.66, 10.66], [0.01, 0.02, 11.13], [-2.13, 6.02, 11.1], [-0.51, 3.34, 11.69], [-2.63, 9.28, 11.69], [-4.58, 8.02, 13.64], [0.32, 4.46, 13.64], [-7.08, 6.63, 13.64], [2.67, 4.9, 13.64], [-2.45, 2.07, 13.64], [-5.99, 4.46, 13.64], [-0.76, 6.63, 13.64], [-3.64, 4.9, 13.64], [-0.51, 3.34, 15.59], [-2.63, 9.28, 15.59], [4.19, 5.94, 16.14], [-2.13, 5.94, 16.14], [-5.13, 6.59, 16.69], [1.19, 6.59, 16.69], [0.65, 4.34, 18.64], [-4.35, 7.75, 18.64], [0.18, 1.51, 18.64], [-4.73, 10.11, 18.64], [-5.66, 4.34, 18.64], [-2.22, 1.81, 18.64], [-1.94, 7.46, 18.64], [-2.61, 4.17, 18.64], [-5.14, 6.6, 20.62], [1.21, 6.58, 20.57], [-8.37, 6.03, 21.2], [-2.15, 5.85, 21.09], [-0.45, 3.23, 21.63], [-2.61, 9.43, 21.66], [-4.7, 8.09, 23.35], [0.4, 4.47, 23.48], [-7.03, 6.51, 24.17], [2.72, 4.93, 23.56], [-2.35, 1.96, 23.66], [-5.95, 4.37, 23.73], [-0.69, 6.62, 23.44], [-3.61, 4.81, 23.57], [-0.54, 3.42, 25.44], [-2.65, 8.82, 25.38], [-2.02, 5.93, 25.89], [-0.7, 8.91, 48.67], [-4.41, 5.37, 49.44], [-3.25, 5.78, 47.14], [-1.07, 4.32, 46.93], [-1.1, 8.77, 44.73], [-4.53, 5.33, 44.83], [-3.25, 5.78, 42.57], [-1.07, 4.32, 42.57], [-1.15, 8.75, 40.35], [-4.58, 5.31, 40.35], [-3.25, 5.78, 38.13], [-1.07, 4.32, 38.13], [-1.15, 8.75, 35.91], [-4.58, 5.31, 35.91], [-3.25, 5.78, 33.69], [-1.07, 4.32, 33.69], [-1.02, 8.72, 31.58], [-4.72, 5.33, 31.61], [-3.32, 5.84, 29.5], [-1.14, 4.31, 29.26], [-0.95, 8.97, 27.35], [-4.6, 5.5, 27.27], [-6.31, 6.92, 48.67], [-5.83, 9.33, 49.44], [-4.66, 9.74, 47.14], [-2.48, 8.29, 46.93], [-6.71, 6.78, 44.73], [-5.95, 9.29, 44.83], [-4.66, 9.74, 42.57], [-2.49, 8.29, 42.57], [-6.76, 6.77, 40.35], [-6.0, 9.28, 40.35], [-4.66, 9.74, 38.13], [-2.49, 8.29, 38.13], [-6.76, 6.77, 35.91], [-6.0, 9.28, 35.91], [-4.66, 9.74, 33.69], [-2.49, 8.29, 33.69], [-6.91, 6.81, 31.36], [-5.99, 9.27, 31.46], [-4.59, 9.69, 29.26], [-2.38, 8.27, 29.42], [-6.8, 6.93, 26.82], [-5.6, 9.26, 26.93], [0.72, 4.94, 48.67], [1.19, 7.35, 49.44], [-1.83, 1.81, 47.14], [-8.09, 6.3, 46.93], [0.32, 4.8, 44.73], [1.08, 7.31, 44.83], [-1.83, 1.81, 42.57], [-8.09, 6.3, 42.57], [0.27, 4.79, 40.35], [1.02, 7.29, 40.35], [-1.83, 1.81, 38.13], [-8.09, 6.3, 38.13], [0.27, 4.79, 35.91], [1.02, 7.29, 35.91], [-1.83, 1.81, 33.69], [-8.09, 6.3, 33.69], [0.26, 4.77, 31.46], [1.12, 7.26, 31.42], [-1.9, 1.77, 29.05], [-8.13, 6.32, 29.06], [0.75, 4.61, 27.46], [0.93, 7.21, 26.83]], "relaxed_positions_A": [[-4.18, 11.74, 6.56], [-5.47, 6.17, 6.85], [1.4, 6.45, 6.74], [0.52, 4.48, 8.81], [-4.41, 7.52, 8.53], [0.22, 1.63, 8.68], [-4.81, 9.91, 8.66], [-5.49, 4.1, 9.06], [-2.21, 1.81, 8.65], [-2.03, 7.35, 8.39], [-2.57, 4.15, 8.63], [-5.09, 6.59, 10.67], [1.19, 6.66, 10.66], [0.01, 0.02, 11.13], [-2.13, 6.02, 11.1], [-0.51, 3.34, 11.69], [-2.63, 9.28, 11.69], [-4.58, 8.02, 13.64], [0.32, 4.46, 13.64], [-7.08, 6.63, 13.64], [2.67, 4.9, 13.64], [-2.45, 2.07, 13.64], [-5.99, 4.46, 13.64], [-0.76, 6.63, 13.64], [-3.64, 4.9, 13.64], [-0.51, 3.34, 15.59], [-2.63, 9.28, 15.59], [4.19, 5.94, 16.14], [-2.13, 5.94, 16.14], [-5.13, 6.59, 16.69], [1.19, 6.59, 16.69], [0.65, 4.34, 18.64], [-4.35, 7.75, 18.64], [0.18, 1.51, 18.64], [-4.73, 10.11, 18.64], [-5.66, 4.34, 18.64], [-2.22, 1.81, 18.64], [-1.94, 7.46, 18.64], [-2.61, 4.17, 18.64], [-5.14, 6.61, 20.61], [1.2, 6.58, 20.57], [-8.38, 6.03, 21.21], [-2.15, 5.86, 21.1], [-0.45, 3.24, 21.62], [-2.62, 9.42, 21.65], [-4.7, 8.09, 23.39], [0.4, 4.48, 23.48], [-7.04, 6.5, 24.17], [2.72, 4.93, 23.55], [-2.35, 1.97, 23.67], [-5.95, 4.37, 23.72], [-0.7, 6.62, 23.46], [-3.61, 4.82, 23.58], [-0.52, 3.41, 25.44], [-2.63, 8.82, 25.38], [-2.0, 5.93, 25.93], [-0.7, 8.91, 48.68], [-4.41, 5.37, 49.44], [-3.25, 5.78, 47.15], [-1.06, 4.33, 46.93], [-1.1, 8.77, 44.74], [-4.53, 5.33, 44.84], [-3.24, 5.78, 42.58], [-1.07, 4.33, 42.58], [-1.15, 8.76, 40.36], [-4.58, 5.32, 40.36], [-3.24, 5.78, 38.14], [-1.07, 4.33, 38.14], [-1.15, 8.76, 35.92], [-4.58, 5.32, 35.92], [-3.24, 5.78, 33.7], [-1.07, 4.33, 33.7], [-1.01, 8.72, 31.59], [-4.72, 5.34, 31.61], [-3.33, 5.84, 29.5], [-1.14, 4.32, 29.24], [-0.93, 8.97, 27.36], [-4.6, 5.51, 27.26], [-6.3, 6.93, 48.68], [-5.83, 9.34, 49.44], [-4.66, 9.75, 47.15], [-2.48, 8.29, 46.93], [-6.71, 6.79, 44.74], [-5.95, 9.3, 44.84], [-4.66, 9.75, 42.58], [-2.49, 8.29, 42.58], [-6.76, 6.78, 40.36], [-6.0, 9.28, 40.36], [-4.66, 9.75, 38.14], [-2.49, 8.29, 38.14], [-6.76, 6.78, 35.92], [-6.0, 9.28, 35.92], [-4.66, 9.75, 33.7], [-2.49, 8.29, 33.7], [-6.91, 6.82, 31.37], [-6.0, 9.28, 31.46], [-4.58, 9.69, 29.27], [-2.38, 8.27, 29.42], [-6.82, 6.94, 26.82], [-5.59, 9.25, 26.93], [0.72, 4.95, 48.68], [1.19, 7.35, 49.44], [-1.83, 1.82, 47.15], [-8.09, 6.31, 46.93], [0.32, 4.81, 44.74], [1.08, 7.32, 44.84], [-1.83, 1.82, 42.58], [-8.09, 6.31, 42.58], [0.27, 4.79, 40.36], [1.03, 7.3, 40.36], [-1.83, 1.82, 38.14], [-8.09, 6.31, 38.14], [0.27, 4.79, 35.92], [1.03, 7.3, 35.92], [-1.83, 1.82, 33.7], [-8.09, 6.31, 33.7], [0.25, 4.78, 31.47], [1.13, 7.26, 31.42], [-1.91, 1.78, 29.05], [-8.13, 6.32, 29.07], [0.78, 4.62, 27.46], [0.95, 7.2, 26.82]], "largest_force_eV_per_A": 0.031}, "run_times": ["structure search with the learned potential PET-MAD and D3 (122 atoms): 237 s on 16 vCPUs (AMD EPYC).", "r²SCAN+rVV10 potentials and edges of a bulk crystal in our DFT code, 2 runs (2 to 14 atoms): 6 to 10 s each on 16 vCPUs (AMD EPYC, Intel Xeon).", "HSE06 band edges of a bulk crystal in our DFT code, 2 runs (2 to 14 atoms): 11 to 14 s each on 16 vCPUs (AMD EPYC, Intel Xeon).", "r²SCAN+rVV10 relaxation of a slab in our DFT code, 3 runs (56 to 122 atoms): 56 to 179 s each on 16 vCPUs (AMD EPYC).", "r²SCAN+rVV10 single point of a slab in our DFT code, 3 runs (56 to 122 atoms): 63 to 144 s each on 16 vCPUs (AMD EPYC, Intel Xeon)."]}